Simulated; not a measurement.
{"formula": "RaAc2PdO5", "space_group": "P4/mbm", "property": "orbital make-up of the electronic states", "method": {"name": "r²SCAN, with Löwdin's projections of the states", "program": "our DFT code", "known_error": "In our tests on 61 crystals, our DFT code and VASP agreed within 0.05 eV on a centre and 1 point on a share nine times in ten, but another choice of orbitals often changes a share by 10 to 60% of itself, and typically moves a centre by 0.1 eV, or by 0.3 for an early metal's d and 0.7 for a metal's p."}, "notes": ["Our DFT code projects the states on free atoms' orbitals, made orthogonal by Löwdin's method, and our own script averages over energy, so counts and shares are approximate.", "A shell's centre is the mean energy of the middle 80% of its filled states, over all its element's atoms, and its marks are the means around their 10% and 90% points. Its count includes its share of the bonds, so a formally empty shell has one too.", "What a shell has below the lowest energy that is counted, as in the 2s bands of N, O and F, is left out, so its count can be short.", "Energies are from the valence-band top, and states are counted down to −12 eV. A shell may have gaps between its marks, so its centre is a mean and needn't be a level. Weight in a distant band can pull a mark far out, and the centre too.", "The shares of the highest filled and the lowest empty state are means over any states that are degenerate with them. Those within 0.3 eV can differ, since a flatter band nearby can outweigh that state.", "The rest of the states lies in shells that aren't named, such as most elements' outer s, or in no orbital, as between the atoms. Most metals' empty p shells aren't projected on, so their neighbours' counts and shares take in part of that weight.", "The empty d shell of Ra is projected on for the shares, and not for the counts.", "The d shells of Ra and Ac are wide enough to take in part of the neighbours' states, so their weight in the filled states can be too high.", "The f shell of Ac is empty in the free atom, so its count is mixed in from other states, and its weight in the filled states depends much on the projection.", "The values leave out spin–orbit coupling.", "The remaining notes are on the crystal's structure and ground state.", "Nearly all the compounds of Ra from which the hull is built are copies of like elements' compounds, so a missing competing phase is likelier than usual.", "In our tests on compounds of Rh, Ir, Pd, Pt or Au with oxygen or a halogen, the gap in r²SCAN was typically 30 to 50% narrower than HSE06's, which may itself be too wide."], "structure": {"cell": {"a": 7.141, "c": 6.033}, "sites": [["Ra", "2a", 0, 0, 0], ["Pd", "2d", 0, 0.5, 0], ["Ac", "4h", 0.1748, 0.6748, 0.5], ["O", "2b", 0, 0, 0.5], ["O", "8k", 0.3614, 0.8614, 0.242]], "relaxed_in": "r²SCAN", "starting_structure": "a guess, made by putting other elements into another crystal's structure, with its cell estimated from like compounds, by learned potentials and a fit to DFT's volumes"}, "values": {"filled_shells": {"Pd 4d": {"electrons_per_atom": 8.5, "centre_eV": -2.11, "lower_mark_eV": -4.6, "upper_mark_eV": -0.2}, "Ac 6d": {"electrons_per_atom": 1.1, "centre_eV": -2.66, "lower_mark_eV": -5.2, "upper_mark_eV": -0.9}, "Ac 5f": {"electrons_per_atom": 0.5, "centre_eV": -2.08, "lower_mark_eV": -5.0, "upper_mark_eV": -0.5}, "O 2p": {"electrons_per_atom": 4.8, "centre_eV": -2.21, "lower_mark_eV": -4.2, "upper_mark_eV": -0.6}}, "shares_within_0.3_eV_of_the_valence_band_top_percent": {"O 2p": 46, "Pd 4d": 46, "Ac 6d": 2, "Ac 5f": 2, "Ra 6d": 1, "the rest": 3}, "shares_within_0.3_eV_of_the_conduction_band_bottom_percent": {"Pd 4d": 46, "O 2p": 36, "Ac 6d": 6, "Ac 5f": 2, "the rest": 10}, "shares_of_the_highest_filled_state_percent": {"Pd 4d": 51, "O 2p": 41, "Ra 6d": 5, "Ac 6d": 1, "the rest": 2}, "shares_of_the_lowest_empty_state_percent": {"Pd 4d": 45, "O 2p": 34, "Ac 6d": 8, "Ac 5f": 2, "Ra 6d": 1, "the rest": 10}}, "ground_state": {"method": "r²SCAN", "program": "our DFT code", "energy_above_hull_meV_per_atom": 0, "magnetic_order": "none"}, "run_times": {"this_property": ["Our DFT code, r²SCAN single point with density of states, 2 runs (18 atoms, 4×4×4 k-mesh, 576-point k-mesh for the density of states): 23 to 51 s each on 16 vCPUs.", "Of these, the runs added for the analysis of the shells (methods run: r²SCAN) used 6.1 vCPU-minutes.", "Of these, the runs added for the analysis of the band edges (methods run: r²SCAN) used 14 vCPU-minutes.", "A calculation may also rest on runs that weren't added for it."]}}